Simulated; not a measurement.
{"material": "R-3m KLaO₂(10-14) on P-4m2 CdZnTe₂(100) [zincblende (110)]", "family": "junctions of semiconductors and insulators", "design": {"substrate": "CdZnTe2", "film": "KLaO2", "fit": 1}, "method": "One abrupt interface between two stoichiometric slabs in vacuum, at 0 K, with the film strained to the substrate. Indices are on the axes of each space group's standard setting. Each crystal was relaxed beforehand in r²SCAN+rVV10 in VASP. The learned potential PET-MAD ranked its faces and endings, and with D3 chose the arrangement, and but for magnetic metals and some other magnets set the film's thinning and inner displacements and each slab's far face, which DFT holds as they are. r²SCAN+rVV10 in our DFT code (PAW, 480 eV, dipole correction) relaxed up to 6 Å on each side of the interface, and the same atoms of each slab alone, for up to three pairs of endings. The values are those of the pair with the highest work of separation less the cost of its two cuts, which is the potential's less what the bare slabs gain in DFT. Band edges are those of the unstrained bulk crystals in HSE06, plus any spin–orbit shift from r²SCAN in VASP, lined up by the atoms' potentials in each slab's middle, and followed to the interface along any field there.", "check_against_measurements": {"summary": "The valence offsets were compared with published measurements on 103 pairs, whatever face was measured, and the conduction offsets on 40, many of them derived from measured gaps. They were 0.91 and 0.93 eV off (root mean square). Half of the valence offsets were within 0.38 eV, but 19 missed by over 1 eV, and the worst by 3.9 eV. Sorted afterwards, those with a face that is said to be made neutral by a partly filled plane, or with a warning of a field, did no better than predicting no change, and those with a gap of over 6 eV were about 1.2 eV off. The work and the dipole are unchecked. About a fifth of the library was added after this comparison: most of its magnets, ordered alloys and semimetals, every crystal of over 24 atoms, and those with Pr, Nd or a noble gas.", "properties": {"valence offset": {"bar": "missed, with a mean error in a change of 0.92 eV, against a bar of 0.35 and 1.76 for predicting no change", "least_change_taken_as_resolved": "0.95 eV"}, "conduction offset": {"bar": "missed, with a mean error in a change of 0.70 eV, against a bar of 0.35 and 1.42 for predicting no change", "least_change_taken_as_resolved": "0.95 eV"}}}, "known_limit": "Our DFT code often warns that a k-mesh, which is shifted off Γ, lacks the crystal's symmetry. For 107 bulk crystals with that warning, the HSE06 gaps were within 0.1 eV of VASP's. Its effect on the slabs is untested.", "warnings": ["Under this face, CdZnTe₂'s ordered cell has planes with unlike shares of Cd and Zn, where a random alloy's are alike. So its bare levels and the values belong to this ordering and ending, and needn't be the alloy's.", "CdZnTe₂ is a small ordered cell, which stands for a crystal whose mixed atoms are usually disordered. Its gap and band edges may differ from a random one's by a few tenths of an eV.", "Nothing tests how far the two crystals would react in time, or whether this interface could be grown. Other faces, endings or oxygen contents can give very different values."], "substrate": {"formula": "CdZnTe2", "space_group": "P-4m2", "lattice_lengths_A": [4.431, 4.431, 6.381], "face": "(100)", "cells_in_the_ending": 1, "outer_planes_before_relaxing": "CdTe, ZnTe at 2.2 Å", "on_the_relaxed_bare_face": "each element's outermost atom lies at a depth of 0.0 Å for Te, 0.7 Å for Cd and 2.3 Å for Zn", "hse06_gap_eV": 1.53, "r2scan_rvv10_gap_without_spin_orbit_coupling_eV": 1.36, "spin_orbit_coupling_included": true, "bare_ionisation_energy_eV": 5.32, "bare_electron_affinity_eV": 3.79}, "film": {"formula": "KLaO2", "space_group": "R-3m", "lattice_lengths_A": [3.703, 3.703, 18.497], "face": "(10-14)", "cells_in_the_ending": 1, "outer_planes_before_relaxing": "KLaO, O at 0.4 Å, KLaO at 2.8 Å", "on_the_relaxed_bare_face": "each element's outermost atom lies at a depth of 0.0 Å for K, 0.1 Å for O and 0.1 Å for La", "note": "The lattice lengths are the unstrained crystal's, and the bare levels the strained film's.", "hse06_gap_eV": 5.13, "r2scan_rvv10_gap_without_spin_orbit_coupling_eV": 4.18, "spin_orbit_coupling_included": true, "bare_ionisation_energy_eV": 4.77, "bare_electron_affinity_eV": -0.36}, "fit": "3 cells of KLaO₂(10-14) on 3 of CdZnTe₂(100), with [20-2-1] along [011], in 84.8 Å² and 144 atoms; the film is strained by +3.7% and −1.9% in the plane and −0.6% along its normal", "values": {"valence_offset_eV": -0.95, "conduction_offset_eV": 2.65, "work_of_separation_J_per_m2": 0.44, "shortest_distance_across_A": 2.14, "interface_dipole_eV": -1.5, "alignment": "straddling (type I), with the lower conduction edge in CdZnTe₂ and the higher valence edge in CdZnTe₂"}, "standard_errors": {"valence_offset_eV": 0.12, "conduction_offset_eV": 0.12, "interface_dipole_eV": 0.17, "shortest_distance_across_A": 0.14}, "definitions": {"valence_offset_eV": "The film's valence edge less the substrate's.", "conduction_offset_eV": "The film's conduction edge less the substrate's.", "work_of_separation_J_per_m2": "The energy to part the interface into two relaxed slabs, with the film still strained.", "shortest_distance_across_A": "The shortest distance between an atom of the substrate and one of the film.", "interface_dipole_eV": "How far joining raises the film's levels against the substrate's, from where a common vacuum level puts them.", "standard_errors": "Rough allowances for tied endings, a field in a slab, charge in r²SCAN's bands or a semimetal's gap on the k-mesh. They aren't statistical, and leave out the method's own error."}, "search": ["the learned potential PET-MAD, with D3's dispersion, relaxed 32 placings of 2 pairs of endings, and has a work of separation of 0.51 J/m² for this one", "CdZnTe₂ ends, before relaxing and in one cell of its face, in CdTe, ZnTe at 2.2 Å", "KLaO₂ ends, before relaxing and in one cell of its face, in KLaO, O at 0.4 Å, KLaO at 2.8 Å", "CdZnTe₂'s indices are on its ordered cell's axes, and its (100) is the (110) face of its parent zincblende"], "other_endings": ["in the same DFT with CdZnTe₂ ending in ZnTe, CdTe at 2.2 Å, which ranks 0.01 J/m² behind: valence offset −1.19 eV, conduction offset +2.41 eV, dipole −1.84 eV and work of separation 0.43 J/m², with a bare ionisation energy of 5.42 eV for CdZnTe₂ and O–Zn nearest across (its joined cell's furthest atom, of Zn, moved 0.81 Å)", "another pair of endings ties with the first, in this ranking or in the potential's alone, so its values could have come first"], "bonding": "shortest distance across 2.14 Å (O–Cd, the film's atom first); contacts within 1.17 times their covalent radii and 0.7 Å of both atoms' shortest: O–Cd 1.2 per nm² at 2.14 Å, K–Te 3.5 per nm² at 3.50–3.80 Å, La–Te 3.5 per nm² at 3.54–3.96 Å, La–Cd 1.2 per nm² at 4.03 Å", "structure": {"cell_A": [[4.431, 6.381, 0.0], [-8.861, 6.381, 0.0], [0.0, 0.0, 53.76]], "symbols": "Zn Te Cd Te Zn Te Cd Te Zn Te Cd Te Zn Te Cd Te Zn Te Cd Te Zn Te Cd Te Zn Te Cd Te Zn Te Cd Te Zn Te Cd Te Zn Te Cd Te Zn Te Cd Te Zn Te Cd Te Zn Te Cd Te Zn Te Cd Te Zn Te Cd Te O K La O O K La O O K La O O K La O O K La O O K La O O K La O O K La O O K La O O K La O O K La O O K La O O K La O O K La O O K La O O K La O O K La O O K La O O K La O O K La O O K La O", "substrate_atoms": 60, "positions_from_the_learned_potential_A": [[-2.22, 9.16, 8.18], [-4.43, 8.03, 7.39], [-4.43, 6.47, 9.74], [-2.22, 11.1, 9.91], [-2.22, 9.57, 12.06], [-4.43, 8.11, 12.06], [-4.43, 6.38, 14.28], [-2.22, 11.03, 14.28], [-2.22, 9.57, 16.49], [-4.43, 8.11, 16.49], [-4.43, 6.38, 18.71], [-2.22, 11.03, 18.71], [-2.22, 9.57, 20.92], [-4.43, 8.11, 20.92], [-4.45, 6.42, 23.17], [-2.21, 11.03, 23.16], [-2.25, 9.56, 25.36], [-4.4, 7.99, 25.54], [-4.46, 6.38, 27.91], [-2.16, 10.84, 27.67], [-6.65, 9.16, 8.18], [-0.0, 1.64, 7.39], [0.0, 0.09, 9.74], [2.21, 4.72, 9.91], [2.22, 3.19, 12.06], [0.0, 1.73, 12.06], [0.0, 0.0, 14.28], [2.22, 4.65, 14.28], [2.22, 3.19, 16.49], [0.0, 1.73, 16.49], [0.0, 0.0, 18.71], [2.22, 4.65, 18.71], [2.22, 3.19, 20.92], [0.0, 1.73, 20.92], [-8.84, 6.39, 23.1], [2.25, 4.64, 23.14], [-6.56, 9.49, 25.28], [-0.02, 1.83, 25.3], [-4.27, 12.36, 26.84], [2.32, 4.55, 27.49], [-2.22, 2.78, 8.18], [-0.0, 8.03, 7.39], [0.0, 6.47, 9.74], [-2.22, 4.72, 9.91], [-2.22, 3.19, 12.06], [-0.0, 8.11, 12.06], [0.0, 6.38, 14.28], [-2.22, 4.65, 14.28], [-2.22, 3.19, 16.49], [-0.0, 8.11, 16.49], [0.0, 6.38, 18.71], [-2.22, 4.65, 18.71], [-2.22, 3.19, 20.92], [-0.0, 8.11, 20.92], [0.03, 6.37, 23.08], [-2.22, 4.7, 23.1], [-2.28, 3.34, 25.33], [0.01, 8.16, 25.29], [0.02, 5.98, 26.93], [-2.2, 4.54, 27.64], [-4.94, 5.85, 46.28], [-2.2, 6.69, 46.37], [-4.33, 3.58, 46.23], [-2.36, 9.65, 46.06], [-7.46, 5.45, 43.89], [-4.71, 6.26, 43.65], [-2.52, 9.42, 43.71], [-1.98, 7.04, 43.5], [-2.64, 9.24, 41.24], [-4.32, 3.66, 41.07], [-2.11, 6.85, 41.07], [-4.53, 6.58, 40.89], [-5.2, 8.75, 38.62], [-2.45, 9.55, 38.45], [-4.67, 6.36, 38.45], [-4.13, 3.97, 38.27], [-4.8, 6.13, 36.0], [-2.05, 6.93, 35.83], [-4.27, 3.74, 35.83], [-2.26, 9.86, 35.65], [-7.32, 5.7, 33.4], [-4.62, 6.47, 33.17], [-2.4, 9.66, 33.18], [-1.88, 7.25, 32.98], [-2.53, 9.36, 30.9], [-7.17, 6.24, 30.57], [-4.93, 9.34, 30.47], [-4.38, 6.96, 30.01], [-1.99, 3.73, 46.28], [0.75, 4.56, 46.37], [-1.38, 1.46, 46.23], [0.59, 7.52, 46.06], [-4.51, 3.33, 43.89], [-1.76, 4.13, 43.65], [0.44, 7.3, 43.71], [0.98, 4.91, 43.5], [0.31, 7.11, 41.24], [-1.37, 1.53, 41.07], [0.84, 4.72, 41.07], [-1.58, 4.46, 40.89], [-2.24, 6.62, 38.62], [0.5, 7.42, 38.45], [-1.71, 4.23, 38.45], [-1.18, 1.84, 38.27], [-1.85, 4.01, 36.0], [0.9, 4.8, 35.83], [-1.32, 1.61, 35.83], [0.69, 7.73, 35.65], [-4.4, 3.56, 33.4], [-1.66, 4.34, 33.3], [0.57, 7.55, 33.17], [1.12, 5.18, 33.05], [0.4, 7.33, 30.8], [-4.25, 3.78, 30.45], [-1.98, 7.01, 30.61], [-1.4, 4.77, 30.81], [0.96, 1.6, 46.28], [-5.15, 8.82, 46.37], [-7.28, 5.71, 46.23], [3.55, 5.4, 46.06], [-1.56, 1.2, 43.89], [1.2, 2.01, 43.65], [3.39, 5.17, 43.71], [-4.93, 9.17, 43.5], [3.26, 4.99, 41.24], [-7.28, 5.78, 41.07], [-5.07, 8.98, 41.07], [1.38, 2.33, 40.89], [0.71, 4.5, 38.62], [3.46, 5.29, 38.45], [1.24, 2.1, 38.45], [-7.09, 6.09, 38.27], [1.11, 1.88, 36.0], [-5.0, 9.06, 35.83], [-7.22, 5.87, 35.83], [3.65, 5.6, 35.65], [-1.46, 1.43, 33.42], [1.31, 2.24, 33.24], [3.53, 5.43, 33.18], [-4.8, 9.4, 32.93], [3.4, 5.26, 30.86], [-1.32, 1.83, 30.32], [0.9, 4.86, 30.67], [1.62, 2.64, 30.69]], "relaxed_positions_A": [[-2.22, 9.16, 8.18], [-4.43, 8.03, 7.39], [-4.43, 6.47, 9.74], [-2.22, 11.1, 9.91], [-2.22, 9.57, 12.06], [-4.43, 8.11, 12.06], [-4.43, 6.38, 14.28], [-2.22, 11.03, 14.28], [-2.22, 9.57, 16.49], [-4.43, 8.11, 16.49], [-4.43, 6.38, 18.71], [-2.22, 11.03, 18.71], [-2.22, 9.57, 20.92], [-4.43, 8.11, 20.92], [-4.45, 6.43, 23.21], [-2.22, 11.03, 23.14], [-2.27, 9.59, 25.36], [-4.41, 8.0, 25.54], [-4.45, 6.35, 27.94], [-2.18, 10.86, 27.65], [-6.65, 9.16, 8.18], [-0.0, 1.64, 7.39], [0.0, 0.09, 9.74], [2.21, 4.72, 9.91], [2.22, 3.19, 12.06], [0.0, 1.73, 12.06], [0.0, 0.0, 14.28], [2.22, 4.65, 14.28], [2.22, 3.19, 16.49], [0.0, 1.73, 16.49], [0.0, 0.0, 18.71], [2.22, 4.65, 18.71], [2.22, 3.19, 20.92], [0.0, 1.73, 20.92], [-8.85, 6.4, 23.12], [2.24, 4.65, 23.12], [-6.56, 9.52, 25.31], [-0.01, 1.83, 25.29], [-4.31, 12.38, 26.87], [2.3, 4.56, 27.51], [-2.22, 2.78, 8.18], [-0.0, 8.03, 7.39], [0.0, 6.47, 9.74], [-2.22, 4.72, 9.91], [-2.22, 3.19, 12.06], [0.0, 8.11, 12.06], [0.0, 6.38, 14.28], [-2.22, 4.65, 14.28], [-2.22, 3.19, 16.49], [0.0, 8.11, 16.49], [0.0, 6.38, 18.71], [-2.22, 4.65, 18.71], [-2.22, 3.19, 20.92], [0.0, 8.11, 20.92], [0.03, 6.38, 23.13], [-2.22, 4.7, 23.08], [-2.27, 3.35, 25.33], [-0.0, 8.17, 25.32], [0.0, 5.99, 26.97], [-2.2, 4.52, 27.64], [-4.94, 5.89, 46.34], [-2.19, 6.72, 46.42], [-4.32, 3.62, 46.28], [-2.36, 9.68, 46.12], [-7.46, 5.49, 43.94], [-4.71, 6.29, 43.7], [-2.51, 9.46, 43.76], [-1.97, 7.07, 43.55], [-2.64, 9.27, 41.3], [-4.32, 3.69, 41.12], [-2.11, 6.88, 41.12], [-4.53, 6.62, 40.94], [-5.19, 8.78, 38.68], [-2.44, 9.58, 38.5], [-4.66, 6.39, 38.5], [-4.13, 4.0, 38.32], [-4.79, 6.17, 36.06], [-2.05, 6.96, 35.88], [-4.26, 3.77, 35.88], [-2.25, 9.89, 35.7], [-7.33, 5.71, 33.43], [-4.62, 6.48, 33.24], [-2.4, 9.68, 33.24], [-1.9, 7.26, 33.03], [-2.53, 9.38, 30.93], [-7.17, 6.23, 30.62], [-4.94, 9.34, 30.56], [-4.4, 6.94, 30.0], [-1.98, 3.76, 46.34], [0.76, 4.6, 46.42], [-1.37, 1.49, 46.28], [0.6, 7.56, 46.12], [-4.5, 3.36, 43.94], [-1.75, 4.17, 43.7], [0.44, 7.33, 43.76], [0.98, 4.95, 43.55], [0.32, 7.15, 41.3], [-1.36, 1.56, 41.12], [0.85, 4.76, 41.12], [-1.57, 4.49, 40.94], [-2.24, 6.66, 38.68], [0.51, 7.45, 38.5], [-1.71, 4.26, 38.5], [-1.17, 1.87, 38.32], [-1.84, 4.04, 36.06], [0.91, 4.84, 35.88], [-1.31, 1.65, 35.88], [0.7, 7.76, 35.7], [-4.4, 3.57, 33.43], [-1.66, 4.36, 33.35], [0.57, 7.57, 33.24], [1.1, 5.17, 33.08], [0.38, 7.32, 30.82], [-4.23, 3.78, 30.52], [-1.98, 7.03, 30.69], [-1.44, 4.78, 30.84], [0.97, 1.63, 46.34], [-5.15, 8.85, 46.42], [-7.28, 5.74, 46.28], [3.55, 5.43, 46.12], [-1.55, 1.23, 43.94], [1.2, 2.04, 43.7], [3.4, 5.2, 43.76], [-4.93, 9.2, 43.55], [3.27, 5.02, 41.3], [-7.27, 5.82, 41.12], [-5.06, 9.01, 41.12], [1.38, 2.36, 40.94], [0.71, 4.53, 38.68], [3.46, 5.33, 38.5], [1.25, 2.14, 38.5], [-7.08, 6.13, 38.32], [1.11, 1.91, 36.06], [-5.0, 9.09, 35.88], [-7.22, 5.9, 35.88], [3.65, 5.64, 35.7], [-1.47, 1.44, 33.44], [1.32, 2.26, 33.3], [3.53, 5.45, 33.24], [-4.82, 9.4, 32.95], [3.39, 5.26, 30.89], [-1.3, 1.79, 30.47], [0.89, 4.86, 30.74], [1.6, 2.63, 30.74]], "largest_force_eV_per_A": 0.038}, "run_times": ["structure search with the learned potential PET-MAD and D3 (144 atoms): 231 s on 16 vCPUs (AMD EPYC).", "r²SCAN+rVV10 potentials and edges of a bulk crystal in our DFT code, 2 runs (4 atoms): 4 to 5 s each on 16 vCPUs (AMD EPYC).", "HSE06 band edges of a bulk crystal in our DFT code, 2 runs (4 atoms): 6 to 8 s each on 16 vCPUs (AMD EPYC).", "r²SCAN+rVV10 relaxation of a slab in our DFT code, 5 runs (60 to 144 atoms): 33 to 1,868 s each on 16 vCPUs (AMD EPYC, Intel Xeon).", "r²SCAN+rVV10 single point of a slab in our DFT code, 5 runs (60 to 144 atoms): 41 to 622 s each on 16 vCPUs (AMD EPYC, Intel Xeon)."]}